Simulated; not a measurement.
{"material": "P-3m1 SrMg₂Sb₂(10-11) on P6₃mc BeO(11-20)", "family": "junctions of semiconductors and insulators", "design": {"substrate": "BeO", "film": "SrMg2Sb2", "fit": 1}, "method": "One abrupt interface between two stoichiometric slabs in vacuum, at 0 K, with the film strained to the substrate. Indices are on the axes of each space group's standard setting. Each crystal was relaxed beforehand in r²SCAN+rVV10 in VASP. The learned potential PET-MAD ranked its faces and endings, and with D3 chose the arrangement, and but for magnetic metals and some other magnets set the film's thinning and inner displacements and each slab's far face, which DFT holds as they are. r²SCAN+rVV10 in our DFT code (PAW, 480 eV, dipole correction) relaxed up to 6 Å on each side of the interface, and the same atoms of each slab alone, for up to three pairs of endings. The values are those of the pair with the highest work of separation less the cost of its two cuts, which is the potential's less what the bare slabs gain in DFT. Band edges are those of the unstrained bulk crystals in HSE06, plus any spin–orbit shift from r²SCAN in VASP, lined up by the atoms' potentials in each slab's middle, and followed to the interface along any field there.", "check_against_measurements": {"summary": "The valence offsets were compared with published measurements on 103 pairs, whatever face was measured, and the conduction offsets on 40, many of them derived from measured gaps. They were 0.91 and 0.93 eV off (root mean square). Half of the valence offsets were within 0.38 eV, but 19 missed by over 1 eV, and the worst by 3.9 eV. Sorted afterwards, those with a face that is said to be made neutral by a partly filled plane, or with a warning of a field, did no better than predicting no change, and those with a gap of over 6 eV were about 1.2 eV off. The work and the dipole are unchecked. About a fifth of the library was added after this comparison: most of its magnets, ordered alloys and semimetals, every crystal of over 24 atoms, and those with Pr, Nd or a noble gas.", "properties": {"valence offset": {"bar": "missed, with a mean error in a change of 0.92 eV, against a bar of 0.35 and 1.76 for predicting no change", "least_change_taken_as_resolved": "0.95 eV"}, "conduction offset": {"bar": "missed, with a mean error in a change of 0.70 eV, against a bar of 0.35 and 1.42 for predicting no change", "least_change_taken_as_resolved": "0.95 eV"}}}, "warnings": ["Nothing tests how far the two crystals would react in time, or whether this interface could be grown. Other faces, endings or oxygen contents can give very different values."], "substrate": {"formula": "BeO", "space_group": "P6_3mc", "lattice_lengths_A": [2.689, 2.689, 4.366], "face": "(11-20)", "cells_in_the_ending": 1, "outer_planes_before_relaxing": "Be₂O₂, Be₂O₂ at 1.3 Å, Be₂O₂ at 2.7 Å", "on_the_relaxed_bare_face": "each element's outermost atom lies at a depth of 0.0 Å for O and 0.2 Å for Be", "hse06_gap_eV": 9.59, "r2scan_rvv10_gap_without_spin_orbit_coupling_eV": 8.51, "spin_orbit_coupling_included": false, "bare_ionisation_energy_eV": 8.56, "bare_electron_affinity_eV": -1.03}, "film": {"formula": "SrMg2Sb2", "space_group": "P-3m1", "lattice_lengths_A": [4.714, 4.714, 7.824], "face": "(10-11)", "cells_in_the_ending": 1, "outer_planes_before_relaxing": "Mg, SrSb at 0.9 Å, Sb at 1.3 Å, Mg at 2.1 Å", "on_the_relaxed_bare_face": "each element's outermost atom lies at a depth of 0.0 Å for Mg, 0.4 Å for Sb and 0.8 Å for Sr", "note": "The lattice lengths are the unstrained crystal's, and the bare levels the strained film's.", "hse06_gap_eV": 1.29, "r2scan_rvv10_gap_without_spin_orbit_coupling_eV": 1.3, "spin_orbit_coupling_included": true, "bare_ionisation_energy_eV": 3.84, "bare_electron_affinity_eV": 2.55}, "fit": "2 cells of SrMg₂Sb₂(10-11) on 4 of BeO(11-20), with [1-210] along [1-100], in 81.3 Å² and 262 atoms; the film is strained by −1.1% and −1.2% in the plane and +0.6% along its normal", "values": {"valence_offset_eV": 5.22, "conduction_offset_eV": -3.08, "work_of_separation_J_per_m2": 0.35, "shortest_distance_across_A": 2.21, "interface_dipole_eV": 0.5, "alignment": "straddling (type I), with the lower conduction edge in SrMg₂Sb₂ and the higher valence edge in SrMg₂Sb₂"}, "standard_errors": {}, "definitions": {"valence_offset_eV": "The film's valence edge less the substrate's.", "conduction_offset_eV": "The film's conduction edge less the substrate's.", "work_of_separation_J_per_m2": "The energy to part the interface into two relaxed slabs, with the film still strained.", "shortest_distance_across_A": "The shortest distance between an atom of the substrate and one of the film.", "interface_dipole_eV": "How far joining raises the film's levels against the substrate's, from where a common vacuum level puts them."}, "search": ["the learned potential PET-MAD, with D3's dispersion, relaxed 32 placings, and has a work of separation of 0.59 J/m² for this one", "BeO ends, before relaxing and in one cell of its face, in Be₂O₂, Be₂O₂ at 1.3 Å, Be₂O₂ at 2.7 Å", "SrMg₂Sb₂ ends, before relaxing and in one cell of its face, in Mg, SrSb at 0.9 Å, Sb at 1.3 Å, Mg at 2.1 Å"], "other_endings": [], "bonding": "shortest distance across 2.21 Å (Mg–O, the film's atom first); contacts within 1.17 times their covalent radii and 0.7 Å of both atoms' shortest: Mg–O 2.5 per nm² at 2.21–2.29 Å, Mg–Be 1.2 per nm² at 2.67 Å, Sr–O 1.2 per nm² at 3.02 Å", "structure": {"cell_A": [[0.0, 4.657, 0.0], [-17.465, 0.0, 0.0], [0.0, 0.0, 53.76]], "symbols": "Be Be O O Be Be O O Be Be O O Be Be O O Be Be O O Be Be O O Be Be O O Be Be O O Be Be O O Be Be O O Be Be O O Be Be O O Be Be O O Be Be O O Be Be O O Be Be O O Be Be O O Be Be O O Be Be O O Be Be O O Be Be O O Be Be O O Be Be O O Be Be O O Be Be O O Be Be O O Be Be O O Be Be O O Be Be O O Be Be O O Be Be O O Be Be O O Be Be O O Be Be O O Be Be O O Be Be O O Be Be O O Be Be O O Be Be O O Be Be O O Be Be O O Be Be O O Be Be O O Be Be O O Be Be O O Be Be O O Be Be O O Be Be O O Mg Sb Sr Sb Mg Mg Sb Sr Sb Mg Mg Sb Sr Sb Mg Mg Sb Sr Sb Mg Mg Sb Sr Sb Mg Mg Sb Sr Sb Mg Mg Sb Sr Sb Mg Mg Sb Sr Sb Mg Mg Sb Sr Sb Mg Mg Sb Sr Sb Mg Mg Sb Sr Sb Mg Mg Sb Sr Sb Mg Mg Sb Sr Sb Mg Mg Sb Sr Sb Mg", "substrate_atoms": 192, "positions_from_the_learned_potential_A": [[-8.84, 0.61, 6.89], [-11.02, 4.05, 6.89], [-10.34, 0.76, 6.71], [-12.53, 3.9, 6.71], [-8.73, 3.09, 7.97], [-10.91, 1.57, 7.97], [-10.38, 3.11, 8.0], [-12.56, 1.55, 8.0], [-8.74, 0.77, 9.38], [-10.92, 3.89, 9.38], [-10.38, 0.78, 9.36], [-12.57, 3.88, 9.36], [-8.73, 3.1, 10.7], [-10.92, 1.55, 10.7], [-10.38, 3.1, 10.7], [-12.57, 1.55, 10.7], [-8.73, 0.78, 12.04], [-10.92, 3.88, 12.04], [-10.38, 0.78, 12.04], [-12.57, 3.88, 12.04], [-8.73, 3.1, 13.39], [-10.92, 1.55, 13.39], [-10.38, 3.1, 13.39], [-12.57, 1.55, 13.39], [-8.73, 0.78, 14.73], [-10.92, 3.88, 14.73], [-10.38, 0.78, 14.73], [-12.57, 3.88, 14.73], [-8.73, 3.1, 16.08], [-10.92, 1.55, 16.08], [-10.38, 3.1, 16.08], [-12.57, 1.55, 16.08], [-8.74, 0.77, 17.39], [-10.92, 3.88, 17.39], [-10.37, 0.77, 17.41], [-12.56, 3.88, 17.41], [-8.75, 3.09, 18.7], [-10.92, 1.55, 18.7], [-10.38, 3.09, 18.73], [-12.57, 1.55, 18.75], [-8.75, 0.73, 20.11], [-10.9, 3.88, 20.1], [-10.37, 0.75, 20.09], [-12.54, 3.88, 20.07], [-8.85, 2.91, 21.15], [-11.02, 1.7, 21.17], [-10.33, 3.05, 21.35], [-12.51, 1.55, 21.37], [-4.47, 0.61, 6.89], [-6.66, 4.05, 6.89], [-5.98, 0.76, 6.71], [-8.16, 3.9, 6.71], [-4.36, 3.09, 7.97], [-6.55, 1.57, 7.97], [-6.01, 3.11, 8.0], [-8.19, 1.55, 8.0], [-4.37, 0.77, 9.38], [-6.55, 3.89, 9.38], [-6.02, 0.78, 9.36], [-8.2, 3.88, 9.36], [-4.37, 3.1, 10.7], [-6.55, 1.55, 10.7], [-6.02, 3.1, 10.7], [-8.2, 1.55, 10.7], [-4.37, 0.78, 12.04], [-6.55, 3.88, 12.04], [-6.02, 0.78, 12.04], [-8.2, 3.88, 12.04], [-4.37, 3.1, 13.39], [-6.55, 1.55, 13.39], [-6.02, 3.1, 13.39], [-8.2, 1.55, 13.39], [-4.37, 0.78, 14.73], [-6.55, 3.88, 14.73], [-6.02, 0.78, 14.73], [-8.2, 3.88, 14.73], [-4.37, 3.1, 16.08], [-6.55, 1.55, 16.08], [-6.02, 3.1, 16.08], [-8.2, 1.55, 16.08], [-4.36, 0.77, 17.4], [-6.55, 3.88, 17.38], [-6.0, 0.77, 17.41], [-8.19, 3.88, 17.42], [-4.37, 3.1, 18.71], [-6.55, 1.55, 18.7], [-6.01, 3.09, 18.72], [-8.19, 1.54, 18.77], [-4.38, 0.75, 20.12], [-6.56, 3.87, 20.06], [-6.02, 0.74, 20.09], [-8.19, 3.86, 20.09], [-4.5, 2.94, 21.16], [-6.7, 1.68, 21.15], [-6.0, 3.02, 21.27], [-8.19, 1.54, 21.46], [-0.11, 0.61, 6.89], [-2.29, 4.05, 6.89], [-1.61, 0.76, 6.71], [-3.79, 3.9, 6.71], [-17.46, 3.09, 7.97], [-2.18, 1.57, 7.97], [-1.65, 3.11, 8.0], [-3.83, 1.55, 8.0], [-0.0, 0.77, 9.38], [-2.19, 3.89, 9.38], [-1.65, 0.78, 9.36], [-3.83, 3.88, 9.36], [-0.0, 3.1, 10.7], [-2.18, 1.55, 10.7], [-1.65, 3.1, 10.7], [-3.83, 1.55, 10.7], [-0.0, 0.78, 12.04], [-2.18, 3.88, 12.04], [-1.65, 0.78, 12.04], [-3.83, 3.88, 12.04], [-0.0, 3.1, 13.39], [-2.18, 1.55, 13.39], [-1.65, 3.1, 13.39], [-3.83, 1.55, 13.39], [-0.0, 0.78, 14.73], [-2.18, 3.88, 14.73], [-1.65, 0.78, 14.73], [-3.83, 3.88, 14.73], [-0.0, 3.1, 16.08], [-2.18, 1.55, 16.08], [-1.65, 3.1, 16.08], [-3.83, 1.55, 16.08], [-17.46, 0.79, 17.41], [-2.17, 3.89, 17.41], [-1.65, 0.78, 17.45], [-3.82, 3.88, 17.43], [-17.46, 3.11, 18.72], [-2.18, 1.57, 18.76], [-1.64, 3.12, 18.79], [-3.83, 1.55, 18.8], [-17.45, 0.79, 20.15], [-2.17, 3.91, 20.16], [-1.66, 0.8, 20.18], [-3.82, 3.89, 20.13], [-0.13, 2.93, 21.14], [-2.29, 1.71, 21.34], [-1.61, 3.1, 21.46], [-3.86, 1.57, 21.52], [-13.21, 0.61, 6.89], [-15.39, 4.05, 6.89], [-14.71, 0.76, 6.71], [-16.89, 3.9, 6.71], [-13.1, 3.09, 7.97], [-15.28, 1.57, 7.97], [-14.74, 3.11, 8.0], [-16.93, 1.55, 8.0], [-13.1, 0.77, 9.38], [-15.29, 3.89, 9.38], [-14.75, 0.78, 9.36], [-16.93, 3.88, 9.36], [-13.1, 3.1, 10.7], [-15.28, 1.55, 10.7], [-14.75, 3.1, 10.7], [-16.93, 1.55, 10.7], [-13.1, 0.78, 12.04], [-15.28, 3.88, 12.04], [-14.75, 0.78, 12.04], [-16.93, 3.88, 12.04], [-13.1, 3.1, 13.39], [-15.28, 1.55, 13.39], [-14.75, 3.1, 13.39], [-16.93, 1.55, 13.39], [-13.1, 0.78, 14.73], [-15.28, 3.88, 14.73], [-14.75, 0.78, 14.73], [-16.93, 3.88, 14.73], [-13.1, 3.1, 16.08], [-15.28, 1.55, 16.08], [-14.75, 3.1, 16.08], [-16.93, 1.55, 16.08], [-13.11, 0.78, 17.39], [-15.28, 3.89, 17.41], [-14.75, 0.78, 17.45], [-16.93, 3.89, 17.43], [-13.1, 3.1, 18.69], [-15.29, 1.56, 18.77], [-14.74, 3.12, 18.8], [-16.93, 1.56, 18.78], [-13.1, 0.75, 20.11], [-15.26, 3.92, 20.17], [-14.74, 0.8, 20.18], [-16.91, 3.91, 20.13], [-13.15, 2.89, 21.09], [-15.34, 1.68, 21.42], [-14.62, 3.12, 21.51], [-16.89, 1.63, 21.42], [-6.29, 1.27, 47.05], [-4.86, 3.59, 46.66], [-2.47, 1.27, 46.29], [-0.15, 3.6, 46.12], [-7.5, 3.6, 45.23], [-4.45, 3.6, 43.8], [-3.0, 1.27, 42.99], [-0.6, 3.6, 42.72], [-6.97, 3.6, 42.43], [-5.54, 1.27, 41.63], [-2.56, 1.27, 40.15], [-1.13, 3.59, 39.35], [-7.48, 3.59, 39.07], [-5.1, 1.27, 38.79], [-3.67, 3.59, 37.99], [-0.69, 3.6, 36.51], [-7.99, 3.59, 35.71], [-5.61, 1.27, 35.43], [-3.24, 3.6, 35.15], [-1.8, 1.27, 34.35], [-7.56, 3.6, 32.87], [-6.12, 1.26, 32.07], [-3.74, 3.59, 31.79], [-1.37, 1.27, 31.51], [-8.67, 1.27, 30.71], [-5.69, 1.27, 29.23], [-4.26, 3.59, 28.42], [-1.89, 1.25, 28.14], [-8.23, 1.3, 27.86], [-6.78, 3.63, 27.03], [-3.75, 3.57, 25.62], [-2.3, 1.22, 24.87], [-8.71, 1.32, 24.26], [-6.26, 3.68, 24.27], [-4.68, 1.31, 23.52], [-15.03, 3.6, 47.05], [-13.59, 1.27, 46.66], [-11.21, 3.59, 46.29], [-8.88, 1.27, 46.12], [-16.23, 1.27, 45.23], [-13.19, 1.27, 43.8], [-11.73, 3.6, 42.99], [-9.33, 1.27, 42.72], [-15.71, 1.27, 42.43], [-14.27, 3.59, 41.63], [-11.29, 3.6, 40.15], [-9.86, 1.26, 39.35], [-16.21, 1.27, 39.07], [-13.84, 3.6, 38.79], [-12.41, 1.27, 37.99], [-9.43, 1.27, 36.51], [-16.72, 1.26, 35.71], [-14.35, 3.59, 35.43], [-11.97, 1.27, 35.15], [-10.54, 3.59, 34.35], [-16.29, 1.27, 32.87], [-14.86, 3.59, 32.07], [-12.48, 1.27, 31.79], [-10.1, 3.6, 31.51], [-17.4, 3.59, 30.71], [-14.42, 3.6, 29.23], [-12.99, 1.26, 28.42], [-10.63, 3.6, 27.98], [-16.98, 3.57, 27.91], [-15.53, 1.24, 27.11], [-12.55, 1.27, 25.51], [-11.21, 3.62, 24.65], [-0.09, 3.52, 24.52], [-15.22, 1.17, 24.33], [-13.95, 3.52, 23.56]], "relaxed_positions_A": [[-8.84, 0.61, 6.89], [-11.02, 4.05, 6.89], [-10.34, 0.76, 6.71], [-12.53, 3.9, 6.71], [-8.73, 3.09, 7.97], [-10.91, 1.57, 7.97], [-10.38, 3.11, 8.0], [-12.56, 1.55, 8.0], [-8.74, 0.77, 9.38], [-10.92, 3.89, 9.38], [-10.38, 0.78, 9.36], [-12.57, 3.88, 9.36], [-8.73, 3.1, 10.7], [-10.92, 1.55, 10.7], [-10.38, 3.1, 10.7], [-12.57, 1.55, 10.7], [-8.73, 0.78, 12.04], [-10.92, 3.88, 12.04], [-10.38, 0.78, 12.04], [-12.57, 3.88, 12.04], [-8.73, 3.1, 13.39], [-10.92, 1.55, 13.39], [-10.38, 3.1, 13.39], [-12.57, 1.55, 13.39], [-8.73, 0.78, 14.73], [-10.92, 3.88, 14.73], [-10.38, 0.78, 14.73], [-12.57, 3.88, 14.73], [-8.73, 3.1, 16.08], [-10.92, 1.55, 16.08], [-10.38, 3.1, 16.08], [-12.57, 1.55, 16.08], [-8.74, 0.77, 17.42], [-10.92, 3.88, 17.41], [-10.38, 0.77, 17.41], [-12.57, 3.88, 17.4], [-8.74, 3.09, 18.73], [-10.92, 1.55, 18.73], [-10.38, 3.09, 18.72], [-12.57, 1.54, 18.74], [-8.75, 0.74, 20.14], [-10.9, 3.87, 20.11], [-10.37, 0.75, 20.09], [-12.54, 3.87, 20.07], [-8.83, 2.94, 21.23], [-11.0, 1.68, 21.23], [-10.33, 3.04, 21.33], [-12.5, 1.55, 21.37], [-4.47, 0.61, 6.89], [-6.66, 4.05, 6.89], [-5.98, 0.76, 6.71], [-8.16, 3.9, 6.71], [-4.36, 3.09, 7.97], [-6.55, 1.57, 7.97], [-6.01, 3.11, 8.0], [-8.19, 1.55, 8.0], [-4.37, 0.77, 9.38], [-6.55, 3.89, 9.38], [-6.02, 0.78, 9.36], [-8.2, 3.88, 9.36], [-4.37, 3.1, 10.7], [-6.55, 1.55, 10.7], [-6.02, 3.1, 10.7], [-8.2, 1.55, 10.7], [-4.37, 0.78, 12.04], [-6.55, 3.88, 12.04], [-6.02, 0.78, 12.04], [-8.2, 3.88, 12.04], [-4.37, 3.1, 13.39], [-6.55, 1.55, 13.39], [-6.02, 3.1, 13.39], [-8.2, 1.55, 13.39], [-4.37, 0.78, 14.73], [-6.55, 3.88, 14.73], [-6.02, 0.78, 14.73], [-8.2, 3.88, 14.73], [-4.37, 3.1, 16.08], [-6.55, 1.55, 16.08], [-6.02, 3.1, 16.08], [-8.2, 1.55, 16.08], [-4.36, 0.78, 17.43], [-6.55, 3.88, 17.4], [-6.01, 0.77, 17.41], [-8.2, 3.88, 17.41], [-4.37, 3.1, 18.74], [-6.55, 1.55, 18.73], [-6.01, 3.1, 18.71], [-8.2, 1.54, 18.76], [-4.38, 0.76, 20.16], [-6.56, 3.87, 20.08], [-6.03, 0.74, 20.09], [-8.2, 3.86, 20.09], [-4.5, 2.96, 21.22], [-6.69, 1.66, 21.21], [-6.0, 3.01, 21.25], [-8.2, 1.54, 21.46], [-0.11, 0.61, 6.89], [-2.29, 4.05, 6.89], [-1.61, 0.76, 6.71], [-3.79, 3.9, 6.71], [-17.46, 3.09, 7.97], [-2.18, 1.57, 7.97], [-1.65, 3.11, 8.0], [-3.83, 1.55, 8.0], [-0.0, 0.77, 9.38], [-2.19, 3.89, 9.38], [-1.65, 0.78, 9.36], [-3.83, 3.88, 9.36], [-0.0, 3.1, 10.7], [-2.18, 1.55, 10.7], [-1.65, 3.1, 10.7], [-3.83, 1.55, 10.7], [-0.0, 0.78, 12.04], [-2.18, 3.88, 12.04], [-1.65, 0.78, 12.04], [-3.83, 3.88, 12.04], [-0.0, 3.1, 13.39], [-2.18, 1.55, 13.39], [-1.65, 3.1, 13.39], [-3.83, 1.55, 13.39], [-0.0, 0.78, 14.73], [-2.18, 3.88, 14.73], [-1.65, 0.78, 14.73], [-3.83, 3.88, 14.73], [-0.0, 3.1, 16.08], [-2.18, 1.55, 16.08], [-1.65, 3.1, 16.08], [-3.83, 1.55, 16.08], [-17.46, 0.79, 17.43], [-2.17, 3.88, 17.44], [-1.65, 0.79, 17.44], [-3.82, 3.88, 17.42], [-17.46, 3.11, 18.75], [-2.18, 1.56, 18.8], [-1.64, 3.12, 18.79], [-3.84, 1.55, 18.79], [-17.45, 0.79, 20.19], [-2.17, 3.91, 20.19], [-1.66, 0.8, 20.2], [-3.83, 3.88, 20.13], [-0.12, 2.95, 21.19], [-2.27, 1.68, 21.45], [-1.62, 3.09, 21.45], [-3.86, 1.57, 21.52], [-13.21, 0.61, 6.89], [-15.39, 4.05, 6.89], [-14.71, 0.76, 6.71], [-16.89, 3.9, 6.71], [-13.1, 3.09, 7.97], [-15.28, 1.57, 7.97], [-14.74, 3.11, 8.0], [-16.93, 1.55, 8.0], [-13.1, 0.77, 9.38], [-15.29, 3.89, 9.38], [-14.75, 0.78, 9.36], [-16.93, 3.88, 9.36], [-13.1, 3.1, 10.7], [-15.28, 1.55, 10.7], [-14.75, 3.1, 10.7], [-16.93, 1.55, 10.7], [-13.1, 0.78, 12.04], [-15.28, 3.88, 12.04], [-14.75, 0.78, 12.04], [-16.93, 3.88, 12.04], [-13.1, 3.1, 13.39], [-15.28, 1.55, 13.39], [-14.75, 3.1, 13.39], [-16.93, 1.55, 13.39], [-13.1, 0.78, 14.73], [-15.28, 3.88, 14.73], [-14.75, 0.78, 14.73], [-16.93, 3.88, 14.73], [-13.1, 3.1, 16.08], [-15.28, 1.55, 16.08], [-14.75, 3.1, 16.08], [-16.93, 1.55, 16.08], [-13.11, 0.78, 17.42], [-15.28, 3.88, 17.44], [-14.76, 0.78, 17.44], [-16.93, 3.89, 17.42], [-13.1, 3.1, 18.72], [-15.29, 1.56, 18.8], [-14.75, 3.12, 18.8], [-16.94, 1.56, 18.77], [-13.1, 0.75, 20.14], [-15.26, 3.92, 20.21], [-14.74, 0.8, 20.18], [-16.91, 3.91, 20.14], [-13.13, 2.92, 21.16], [-15.34, 1.68, 21.49], [-14.61, 3.12, 21.5], [-16.88, 1.63, 21.41], [-6.28, 1.26, 47.06], [-4.84, 3.59, 46.67], [-2.46, 1.26, 46.3], [-0.13, 3.59, 46.13], [-7.49, 3.59, 45.24], [-4.44, 3.59, 43.81], [-2.99, 1.26, 43.0], [-0.59, 3.59, 42.73], [-6.96, 3.59, 42.44], [-5.53, 1.26, 41.64], [-2.55, 1.26, 40.16], [-1.12, 3.58, 39.36], [-7.47, 3.59, 39.08], [-5.09, 1.27, 38.8], [-3.66, 3.59, 38.0], [-0.68, 3.59, 36.52], [-7.98, 3.58, 35.72], [-5.6, 1.26, 35.44], [-3.22, 3.59, 35.16], [-1.79, 1.26, 34.36], [-7.54, 3.59, 32.88], [-6.11, 1.25, 32.08], [-3.73, 3.59, 31.8], [-1.35, 1.27, 31.52], [-8.66, 1.26, 30.72], [-5.68, 1.26, 29.24], [-4.24, 3.58, 28.44], [-1.88, 1.24, 28.19], [-8.21, 1.28, 27.83], [-6.76, 3.62, 27.05], [-3.72, 3.56, 25.65], [-2.27, 1.21, 24.79], [-8.7, 1.27, 24.42], [-6.25, 3.63, 24.23], [-4.7, 1.26, 23.55], [-15.01, 3.59, 47.06], [-13.58, 1.26, 46.67], [-11.19, 3.59, 46.3], [-8.87, 1.26, 46.13], [-16.22, 1.26, 45.24], [-13.17, 1.26, 43.81], [-11.72, 3.59, 43.0], [-9.32, 1.26, 42.73], [-15.69, 1.27, 42.44], [-14.26, 3.59, 41.64], [-11.28, 3.59, 40.16], [-9.85, 1.25, 39.36], [-16.2, 1.26, 39.08], [-13.82, 3.59, 38.8], [-12.39, 1.26, 38.0], [-9.41, 1.26, 36.52], [-16.71, 1.25, 35.72], [-14.33, 3.59, 35.44], [-11.96, 1.27, 35.16], [-10.52, 3.59, 34.36], [-16.28, 1.26, 32.88], [-14.84, 3.58, 32.08], [-12.46, 1.26, 31.8], [-10.09, 3.59, 31.52], [-17.39, 3.59, 30.72], [-14.41, 3.59, 29.24], [-12.98, 1.25, 28.44], [-10.61, 3.59, 28.07], [-16.96, 3.56, 27.91], [-15.52, 1.23, 27.15], [-12.5, 1.25, 25.57], [-11.19, 3.6, 24.6], [-0.06, 3.52, 24.66], [-15.19, 1.17, 24.32], [-13.9, 3.52, 23.64]], "largest_force_eV_per_A": 0.047}, "run_times": ["structure search with the learned potential PET-MAD and D3 (262 atoms): 811 s on 16 vCPUs (AMD EPYC).", "r²SCAN+rVV10 potentials and edges of a bulk crystal in our DFT code, 2 runs (4 to 5 atoms): 3 to 6 s each on 16 vCPUs (AMD EPYC).", "HSE06 band edges of a bulk crystal in our DFT code, 2 runs (4 to 5 atoms): 4 to 12 s each on 16 vCPUs (AMD EPYC).", "r²SCAN+rVV10 relaxation of a slab in our DFT code, 3 runs (70 to 262 atoms): 127 to 1,398 s each on 16 vCPUs (AMD EPYC, Intel Xeon).", "r²SCAN+rVV10 single point of a slab in our DFT code, 3 runs (70 to 262 atoms): 79 to 457 s each on 16 vCPUs (AMD EPYC)."]}